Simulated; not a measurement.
{"formula": "Sr3ZnAl", "space_group": "Cmcm", "property": "plasma frequency and Fermi velocity", "method": {"name": "r²SCAN+rVV10", "program": "The DFT code and BoltzTraP2 26.3.1", "known_error": "In our tests on 28 metals, its plasma frequencies missed the measured ones by 13% in the median and were mostly too high, most of all in the magnets Fe and FeSn, at 1.7 and 2.6 times the measured."}, "notes": ["BoltzTraP2 interpolated the bands from 13878 irreducible k-points. The sums over the Fermi surface are at 300 K, without spin–orbit coupling. The plasma frequency is Drude's, unscreened. All electrons are taken to have one mean free path λ, which isn't calculated. Correlations that make electrons heavier are left out."], "values": {"plasma_frequency_eV": 2.52, "rms_fermi_velocity_1e5_m_per_s": 3.59, "resistivity_times_mean_free_path_1e-16_ohm_m2": 32.1, "lowest_plasma_frequency_eV": 2.4, "highest_plasma_frequency_eV": 2.69, "resistivity_times_mean_free_path_along_best_axis_1e-16_ohm_m2": 29.6, "resistivity_times_mean_free_path_along_worst_axis_1e-16_ohm_m2": 35.5}, "structure": {"cell": {"a": 5.612, "b": 21.974, "c": 5.61}, "sites": [["Sr", "4c", 0, 0.077, 0.25], ["Sr", "4c", 0, 0.2494, 0.25], ["Sr", "4c", 0, 0.4215, 0.25], ["Zn", "4c", 0, 0.6624, 0.25], ["Al", "4c", 0, 0.8389, 0.25]], "relaxed_in": "r²SCAN+rVV10", "starting_structure": "a guess, made by putting other elements into a known structure and scaling its cell"}, "ground_state": {"method": "r²SCAN+rVV10", "program": "dft", "energy_above_hull_meV_per_atom": 46, "magnetic_order": "none"}, "notes_on_the_results": {"notes": ["The plasma frequency is 2.69 eV along b, 2.44 along c and 2.40 along a, with a root mean square of 2.52. On their own k-mesh, these sums have 0.65 states per eV and atom at the Fermi level.", "The resistivity times λ is 29.6 × 10⁻¹⁶ Ω m² along b, 31.7 along c and 35.5 along a, with a harmonic mean of 32.1."]}, "run_times": {"this_property": ["r²SCAN+rVV10 single point with band energies, 21 runs (10 atoms, 128 k-points): from 10 s (bands at 56 k-points) to 2.2 min (bands at 1,668 k-points) on 16 vCPUs, summing to 15 min.", "BoltzTraP2, band interpolation and Boltzmann transport, 5 runs (10 atoms): from 3 s (9 bands, 56 irreducible k-points) to 20 s (10 bands, 1,848 irreducible k-points) on 4 vCPUs (Intel Xeon), summing to 37 s.", "BoltzTraP2, band interpolation and Boltzmann transport, 2 runs (10 atoms, 10 bands): 76 s (5,004 irreducible k-points) and 11 min (13,878 irreducible k-points) on 32 vCPUs.", "Together these used 11 vCPU-hours."]}}